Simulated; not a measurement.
{"material": "P4₂/nmc HfO₂(100) on P2/c YTaO₄(001)", "family": "junctions of semiconductors and insulators", "design": {"substrate": "YTaO4", "film": "HfO2 P4_2/nmc", "fit": 1}, "method": "One abrupt interface between two stoichiometric slabs in vacuum, at 0 K, with the film strained to the substrate. Indices are on the axes of each space group's standard setting. Each crystal was relaxed beforehand in r²SCAN+rVV10 in VASP. The learned potential PET-MAD ranked its faces and endings, and with D3 chose the arrangement, and but for magnetic metals and some other magnets set the film's thinning and inner displacements and each slab's far face, which DFT holds as they are. r²SCAN+rVV10 in our DFT code (PAW, 480 eV, dipole correction) relaxed up to 6 Å on each side of the interface, and the same atoms of each slab alone, for up to three pairs of endings. The values are those of the pair with the highest work of separation less the cost of its two cuts, which is the potential's less what the bare slabs gain in DFT. Band edges are those of the unstrained bulk crystals in HSE06, plus any spin–orbit shift from r²SCAN in VASP, lined up by the atoms' potentials in each slab's middle, and followed to the interface along any field there.", "check_against_measurements": {"summary": "The valence offsets were compared with published measurements on 103 pairs, whatever face was measured, and the conduction offsets on 40, many of them derived from measured gaps. They were 0.91 and 0.93 eV off (root mean square). Half of the valence offsets were within 0.38 eV, but 19 missed by over 1 eV, and the worst by 3.9 eV. Sorted afterwards, those with a face that is said to be made neutral by a partly filled plane, or with a warning of a field, did no better than predicting no change, and those with a gap of over 6 eV were about 1.2 eV off. The work and the dipole are unchecked. About a fifth of the library was added after this comparison: most of its magnets, ordered alloys and semimetals, every crystal of over 24 atoms, and those with Pr, Nd or a noble gas.", "properties": {"valence offset": {"bar": "missed, with a mean error in a change of 0.92 eV, against a bar of 0.35 and 1.76 for predicting no change", "least_change_taken_as_resolved": "0.95 eV"}, "conduction offset": {"bar": "missed, with a mean error in a change of 0.70 eV, against a bar of 0.35 and 1.42 for predicting no change", "least_change_taken_as_resolved": "0.95 eV"}}}, "warnings": ["Nothing tests how far the two crystals would react in time, or whether this interface could be grown. Other faces, endings or oxygen contents can give very different values."], "caution": "Some of these results are doubtful; see the notes after them.", "substrate": {"formula": "YTaO4", "space_group": "P2/c", "lattice_lengths_A": [5.108, 5.432, 5.293], "face": "(001)", "cells_in_the_ending": 1, "outer_planes_before_relaxing": "O, O at 0.5 Å, YTa at 1.3 Å, O at 2.1 Å (the cut goes through a plane of O₂, and leaves it partly filled, with O)", "on_the_relaxed_bare_face": "each element's outermost atom lies at a depth of 0.0 Å for O, 1.1 Å for Ta and 1.1 Å for Y", "hse06_gap_eV": 5.63, "r2scan_rvv10_gap_without_spin_orbit_coupling_eV": 4.56, "spin_orbit_coupling_included": true, "bare_ionisation_energy_eV": 8.63, "bare_electron_affinity_eV": 3.0}, "film": {"formula": "HfO2", "space_group": "P4_2/nmc", "lattice_lengths_A": [3.564, 3.564, 5.152], "face": "(100)", "cells_in_the_ending": 1, "outer_planes_before_relaxing": "HfO₂, HfO₂ at 1.8 Å", "on_the_relaxed_bare_face": "each element's outermost atom lies at a depth of 0.0 Å for O and 0.3 Å for Hf", "note": "The lattice lengths are the unstrained crystal's, and the bare levels the strained film's.", "hse06_gap_eV": 6.3, "r2scan_rvv10_gap_without_spin_orbit_coupling_eV": 5.16, "spin_orbit_coupling_included": true, "bare_ionisation_energy_eV": 6.99, "bare_electron_affinity_eV": 0.68}, "fit": "3 cells of HfO₂(100) on 2 of YTaO₄(001), with [001] along [100], in 55.5 Å² and 183 atoms; the film is strained by +1.6% and −0.9% in the plane and −0.5% along its normal", "values": {"valence_offset_eV": 0.5, "conduction_offset_eV": 1.17, "work_of_separation_J_per_m2": 2.08, "shortest_distance_across_A": 1.91, "interface_dipole_eV": -1.15, "alignment": "staggered (type II), with the lower conduction edge in YTaO₄ and the higher valence edge in HfO₂"}, "standard_errors": {}, "definitions": {"valence_offset_eV": "The film's valence edge less the substrate's.", "conduction_offset_eV": "The film's conduction edge less the substrate's.", "work_of_separation_J_per_m2": "The energy to part the interface into two relaxed slabs, with the film still strained.", "shortest_distance_across_A": "The shortest distance between an atom of the substrate and one of the film.", "interface_dipole_eV": "How far joining raises the film's levels against the substrate's, from where a common vacuum level puts them."}, "search": ["the learned potential PET-MAD, with D3's dispersion, relaxed 32 placings, and has a work of separation of 2.08 J/m² for this one", "YTaO₄ ends, before relaxing and in one cell of its face, in O, O at 0.5 Å, YTa at 1.3 Å, O at 2.1 Å (the cut goes through a plane of O₂, and leaves it partly filled, with O)", "HfO₂ ends, before relaxing and in one cell of its face, in HfO₂, HfO₂ at 1.8 Å"], "other_endings": [], "bonding": "shortest distance across 1.91 Å (O–Ta, the film's atom first); contacts within 1.17 times their covalent radii and 0.7 Å of both atoms' shortest: O–Ta 1.8 per nm² at 1.91 Å, Hf–O 7.2 per nm² at 2.03–2.19 Å, O–Y 3.6 per nm² at 2.20–2.44 Å", "structure": {"cell_A": [[5.108, 0.0, 0.0], [0.0, 10.863, 0.0], [0.0, 0.0, 50.4]], "symbols": "O O Y Ta O O O O Y Ta O O O O Y Ta O O O O Y Ta O O O O Y Ta O O O O Y Ta O O O O Y Ta O O O O Y Ta O O O O Y Ta O O O O Y Ta O O O O Y Ta O O O O Y Ta O O O O Y Ta O O O O Y Ta O O Hf O O Hf O O Hf O O Hf O O Hf O O Hf O O Hf O O Hf O O Hf O O Hf O O Hf O O Hf O O Hf O O Hf O O Hf O O Hf O O Hf O O Hf O O Hf O O Hf O O Hf O O Hf O O Hf O O Hf O O Hf O O Hf O O Hf O O Hf O O Hf O O Hf O O Hf O O Hf O O Hf O O", "substrate_atoms": 84, "positions_from_the_learned_potential_A": [[0.2, 2.72, 6.51], [3.31, 0.32, 6.68], [1.83, 4.14, 7.6], [4.41, 1.51, 7.56], [0.62, 0.37, 8.31], [3.09, 2.47, 8.65], [0.45, 2.99, 9.12], [3.04, 5.03, 9.38], [1.64, 1.29, 10.2], [4.21, 3.82, 10.21], [0.25, 5.04, 11.02], [2.87, 3.03, 11.43], [0.13, 2.42, 11.64], [2.73, 0.44, 12.05], [1.35, 4.16, 12.85], [3.91, 1.66, 12.85], [5.09, 0.44, 13.64], [2.58, 2.38, 14.12], [4.94, 3.05, 14.2], [2.42, 4.99, 14.68], [1.05, 1.27, 15.48], [3.61, 3.77, 15.48], [4.79, 4.99, 16.27], [2.28, 3.05, 16.75], [4.64, 2.38, 16.83], [2.12, 0.44, 17.31], [0.75, 4.16, 18.11], [3.31, 1.66, 18.11], [4.49, 0.44, 18.9], [1.98, 2.38, 19.33], [4.35, 3.06, 19.43], [1.85, 5.0, 19.95], [0.47, 1.26, 20.66], [3.08, 3.83, 20.7], [4.26, 4.97, 21.54], [1.77, 2.93, 21.85], [4.2, 2.47, 22.04], [1.4, 0.32, 22.53], [0.33, 4.01, 23.44], [2.83, 1.44, 22.99], [4.07, 1.01, 24.31], [1.94, 2.43, 24.32], [0.2, 8.15, 6.51], [3.31, 5.75, 6.68], [1.83, 9.57, 7.6], [4.41, 6.94, 7.56], [0.62, 5.81, 8.31], [3.09, 7.9, 8.65], [0.45, 8.42, 9.12], [3.04, 10.46, 9.38], [1.64, 6.72, 10.2], [4.21, 9.25, 10.21], [0.25, 10.48, 11.02], [2.87, 8.46, 11.43], [0.13, 7.85, 11.64], [2.73, 5.88, 12.05], [1.35, 9.59, 12.85], [3.91, 7.09, 12.85], [5.09, 5.88, 13.64], [2.58, 7.81, 14.12], [4.94, 8.48, 14.2], [2.42, 10.42, 14.68], [1.05, 6.7, 15.48], [3.61, 9.21, 15.48], [4.79, 10.42, 16.27], [2.28, 8.48, 16.75], [4.64, 7.81, 16.83], [2.12, 5.88, 17.31], [0.75, 9.59, 18.11], [3.31, 7.09, 18.11], [4.49, 5.88, 18.9], [1.98, 7.8, 19.39], [4.32, 8.53, 19.53], [1.81, 10.37, 19.98], [0.47, 6.68, 20.81], [2.97, 9.15, 20.83], [3.92, 10.59, 21.74], [1.64, 8.35, 22.05], [4.09, 7.78, 22.09], [1.5, 5.81, 22.75], [0.1, 9.69, 23.47], [2.79, 7.01, 23.47], [3.96, 5.62, 24.07], [3.19, 8.92, 24.13], [3.55, 9.0, 43.57], [4.67, 10.81, 43.89], [2.26, 10.81, 43.83], [0.95, 10.81, 42.29], [4.88, 9.0, 42.05], [2.29, 9.0, 42.02], [3.17, 9.01, 40.12], [4.09, 10.81, 40.11], [1.56, 10.81, 40.27], [0.55, 10.81, 38.45], [4.64, 9.0, 38.45], [2.08, 9.0, 38.45], [3.11, 9.0, 36.68], [4.13, 10.81, 36.68], [1.58, 10.8, 36.68], [0.55, 10.81, 34.9], [4.64, 9.0, 34.9], [2.08, 9.0, 34.9], [3.11, 9.0, 33.13], [4.13, 10.81, 33.13], [1.58, 10.8, 33.13], [0.55, 10.81, 31.36], [4.64, 9.0, 31.36], [2.08, 9.0, 31.36], [3.13, 9.02, 29.59], [4.05, 10.85, 29.82], [1.56, 10.7, 29.48], [0.9, 10.69, 27.46], [4.62, 9.16, 28.01], [2.04, 8.77, 27.69], [3.45, 8.94, 26.15], [0.11, 9.88, 25.67], [2.53, 10.85, 26.22], [3.55, 1.76, 43.57], [4.67, 3.57, 43.89], [2.26, 3.57, 43.83], [0.95, 3.57, 42.29], [4.88, 1.76, 42.05], [2.29, 1.76, 42.02], [3.17, 1.76, 40.12], [4.09, 3.57, 40.11], [1.56, 3.57, 40.27], [0.55, 3.57, 38.45], [4.64, 1.76, 38.45], [2.08, 1.76, 38.45], [3.11, 1.76, 36.68], [4.13, 3.57, 36.68], [1.58, 3.56, 36.68], [0.55, 3.57, 34.9], [4.64, 1.76, 34.9], [2.08, 1.76, 34.9], [3.11, 1.76, 33.13], [4.13, 3.57, 33.13], [1.58, 3.56, 33.13], [0.55, 3.57, 31.36], [4.64, 1.76, 31.36], [2.08, 1.76, 31.36], [3.1, 1.69, 29.63], [4.13, 3.45, 29.5], [1.57, 3.74, 29.51], [0.6, 3.39, 27.71], [4.68, 1.56, 27.46], [2.04, 1.77, 27.85], [3.17, 1.99, 26.04], [4.58, 3.6, 25.71], [2.13, 3.8, 26.43], [3.55, 5.38, 43.57], [4.67, 7.19, 43.89], [2.26, 7.19, 43.83], [0.95, 7.19, 42.29], [4.88, 5.38, 42.05], [2.29, 5.38, 42.02], [3.17, 5.38, 40.12], [4.09, 7.19, 40.11], [1.56, 7.19, 40.27], [0.55, 7.19, 38.45], [4.64, 5.38, 38.45], [2.08, 5.38, 38.45], [3.11, 5.38, 36.68], [4.13, 7.19, 36.68], [1.58, 7.18, 36.68], [0.55, 7.19, 34.9], [4.64, 5.38, 34.9], [2.08, 5.38, 34.9], [3.11, 5.38, 33.13], [4.13, 7.19, 33.13], [1.58, 7.18, 33.13], [0.55, 7.19, 31.36], [4.64, 5.38, 31.36], [2.08, 5.38, 31.36], [3.12, 5.36, 29.57], [4.25, 7.16, 29.53], [1.7, 7.24, 29.73], [0.59, 7.2, 27.96], [4.75, 5.23, 27.83], [2.25, 5.92, 27.77], [3.45, 5.42, 26.16], [4.55, 7.2, 26.27], [2.16, 6.97, 25.28]], "relaxed_positions_A": [[0.2, 2.72, 6.51], [3.31, 0.32, 6.68], [1.83, 4.14, 7.6], [4.41, 1.51, 7.56], [0.62, 0.37, 8.31], [3.09, 2.47, 8.65], [0.45, 2.99, 9.12], [3.04, 5.03, 9.38], [1.64, 1.29, 10.2], [4.21, 3.82, 10.21], [0.25, 5.04, 11.02], [2.87, 3.03, 11.43], [0.13, 2.42, 11.64], [2.73, 0.44, 12.05], [1.35, 4.16, 12.85], [3.91, 1.66, 12.85], [5.09, 0.44, 13.64], [2.58, 2.38, 14.12], [4.94, 3.05, 14.2], [2.42, 4.99, 14.68], [1.05, 1.27, 15.48], [3.61, 3.77, 15.48], [4.79, 4.99, 16.27], [2.28, 3.05, 16.75], [4.64, 2.38, 16.83], [2.12, 0.44, 17.31], [0.75, 4.16, 18.11], [3.31, 1.66, 18.11], [4.49, 0.44, 18.9], [1.97, 2.38, 19.33], [4.35, 3.06, 19.42], [1.85, 5.0, 19.95], [0.47, 1.26, 20.66], [3.07, 3.82, 20.69], [4.25, 4.96, 21.54], [1.76, 2.92, 21.85], [4.19, 2.47, 22.03], [1.38, 0.34, 22.54], [0.31, 4.0, 23.44], [2.83, 1.45, 22.99], [4.07, 1.01, 24.3], [1.95, 2.44, 24.32], [0.2, 8.15, 6.51], [3.31, 5.75, 6.68], [1.83, 9.57, 7.6], [4.41, 6.94, 7.56], [0.62, 5.81, 8.31], [3.09, 7.9, 8.65], [0.45, 8.42, 9.12], [3.04, 10.46, 9.38], [1.64, 6.72, 10.2], [4.21, 9.25, 10.21], [0.25, 10.48, 11.02], [2.87, 8.46, 11.43], [0.13, 7.85, 11.64], [2.73, 5.88, 12.05], [1.35, 9.59, 12.85], [3.91, 7.09, 12.85], [5.09, 5.88, 13.64], [2.58, 7.81, 14.12], [4.94, 8.48, 14.2], [2.42, 10.42, 14.68], [1.05, 6.7, 15.48], [3.61, 9.21, 15.48], [4.79, 10.42, 16.27], [2.28, 8.48, 16.75], [4.64, 7.81, 16.83], [2.12, 5.88, 17.31], [0.75, 9.59, 18.11], [3.31, 7.09, 18.11], [4.49, 5.88, 18.9], [1.98, 7.79, 19.4], [4.31, 8.53, 19.52], [1.8, 10.36, 19.98], [0.46, 6.68, 20.81], [2.96, 9.13, 20.83], [3.9, 10.59, 21.74], [1.62, 8.35, 22.05], [4.06, 7.78, 22.07], [1.49, 5.8, 22.73], [0.09, 9.69, 23.47], [2.76, 7.01, 23.47], [3.96, 5.64, 24.07], [3.19, 8.92, 24.13], [3.54, 9.02, 43.56], [4.66, 10.83, 43.87], [2.25, 10.82, 43.82], [0.94, 10.82, 42.28], [4.88, 9.01, 42.03], [2.28, 9.01, 42.01], [3.16, 9.02, 40.11], [4.09, 10.83, 40.1], [1.55, 10.82, 40.26], [0.54, 10.82, 38.43], [4.63, 9.02, 38.44], [2.07, 9.02, 38.43], [3.11, 9.01, 36.66], [4.12, 10.82, 36.66], [1.58, 10.82, 36.66], [0.54, 10.82, 34.89], [4.63, 9.02, 34.89], [2.07, 9.02, 34.89], [3.11, 9.01, 33.12], [4.12, 10.82, 33.12], [1.58, 10.82, 33.12], [0.54, 10.82, 31.35], [4.63, 9.02, 31.35], [2.07, 9.02, 31.35], [3.13, 9.03, 29.59], [4.05, 10.86, 29.8], [1.56, 10.71, 29.47], [0.9, 10.71, 27.46], [4.62, 9.17, 28.0], [2.04, 8.79, 27.68], [3.45, 8.96, 26.15], [0.12, 9.9, 25.66], [2.54, 10.87, 26.23], [3.54, 1.77, 43.56], [4.66, 3.58, 43.87], [2.25, 3.58, 43.82], [0.94, 3.58, 42.28], [4.88, 1.77, 42.03], [2.28, 1.77, 42.01], [3.16, 1.77, 40.11], [4.09, 3.58, 40.1], [1.55, 3.58, 40.26], [0.54, 3.58, 38.43], [4.63, 1.77, 38.44], [2.07, 1.77, 38.43], [3.11, 1.77, 36.66], [4.12, 3.58, 36.66], [1.58, 3.57, 36.66], [0.54, 3.58, 34.89], [4.63, 1.77, 34.89], [2.07, 1.77, 34.89], [3.11, 1.77, 33.12], [4.12, 3.58, 33.12], [1.58, 3.57, 33.12], [0.54, 3.58, 31.35], [4.63, 1.77, 31.35], [2.07, 1.77, 31.35], [3.1, 1.7, 29.62], [4.13, 3.47, 29.49], [1.57, 3.75, 29.5], [0.6, 3.4, 27.7], [4.68, 1.58, 27.46], [2.03, 1.78, 27.83], [3.17, 2.0, 26.03], [4.59, 3.61, 25.7], [2.14, 3.81, 26.42], [3.54, 5.4, 43.56], [4.66, 7.2, 43.87], [2.25, 7.2, 43.82], [0.94, 7.2, 42.28], [4.88, 5.39, 42.03], [2.28, 5.39, 42.01], [3.16, 5.4, 40.11], [4.09, 7.21, 40.1], [1.55, 7.2, 40.26], [0.54, 7.2, 38.43], [4.63, 5.39, 38.44], [2.07, 5.39, 38.43], [3.11, 5.39, 36.66], [4.12, 7.2, 36.66], [1.58, 7.2, 36.66], [0.54, 7.2, 34.89], [4.63, 5.39, 34.89], [2.07, 5.39, 34.89], [3.11, 5.39, 33.12], [4.12, 7.2, 33.12], [1.58, 7.2, 33.12], [0.54, 7.2, 31.35], [4.63, 5.39, 31.35], [2.07, 5.39, 31.35], [3.11, 5.37, 29.56], [4.23, 7.17, 29.52], [1.69, 7.25, 29.71], [0.58, 7.22, 27.95], [4.75, 5.25, 27.82], [2.25, 5.94, 27.76], [3.46, 5.43, 26.16], [4.54, 7.22, 26.26], [2.13, 6.96, 25.27]], "largest_force_eV_per_A": 0.014}, "notes_on_the_results": {"warnings": ["YTaO₄'s bare levels, and so the dipole, are those of its partly filled plane, and may be far from a real surface's. So may the line-up, where the crystals hardly bond.", "The joined cell has rearranged, moving an atom of O in YTaO₄ by 2.2 Å and an atom of O in HfO₂ by 1.5 Å, and another search could end elsewhere."]}, "run_times": ["structure search with the learned potential PET-MAD and D3 (183 atoms): 663 s on 16 vCPUs (AMD EPYC).", "r²SCAN+rVV10 potentials and edges of a bulk crystal in our DFT code, 2 runs (6 to 12 atoms): 4 s each on 16 vCPUs (AMD EPYC).", "HSE06 band edges of a bulk crystal in our DFT code, 2 runs (6 to 12 atoms): 7 to 12 s each on 16 vCPUs (AMD EPYC).", "r²SCAN+rVV10 relaxation of a slab in our DFT code, 3 runs (84 to 183 atoms): 69 to 1,119 s each on 16 vCPUs (AMD EPYC, Intel Xeon).", "r²SCAN+rVV10 single point of a slab in our DFT code, 3 runs (84 to 183 atoms): 28 to 360 s each on 16 vCPUs (AMD EPYC, Intel Xeon)."]}